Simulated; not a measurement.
{"series": "Thermal ALD on γ-TiAl(110) from Ti(C6H6)2", "what_changes": "the co-reactant", "about": "These values are gathered from the members' own records, and the series may have further members that aren't given here. A pair of members is compared in the methods that have both. The methods disagree on it if two put it in opposite orders, each by more than any stated margin, and it's otherwise too close to tell if one is within that margin. Signs are counted likewise. A percentage is null where the mean size is within the margin. Agreement between methods doesn't show that they're right.", "quantities": [{"quantity": "the width of the film's window of self-limited growth up to 400 °C, in K (25 for each temperature in it)", "methods_and_checks": ["Our own mean-field simulations of thermal ALD on one face of the film, every 25 °C from 50 to 650 °C, with rate constants from plane-wave DFT: rev-vdW-DF2's structures and vibrations, and each functional's single points. Doses are 10 Pa of the precursor for 2 s and 100 Pa of each co-reactant for 10 s. optB88-vdW is close kin to rev-vdW-DF2, and RPBE has no dispersion, which can give a molecule a false barrier to landing. The model has only the film's own surface and buries free carbon only where a quantity says so, so it can miss the decomposition that ends a real window. It assumes that by-products never return, so that an uphill cycle can run, that a dose of Si or B limits itself, and that just one layer of a compound film can react in a cycle, and mixes freely. It also assumes that H and a co-reactant's own species don't crowd the precursor's, though in DFT's layers they do. Many windows rest on that, so a note gives rev-vdW-DF2's value with shared crowding where it differs. Each cycle has its own list of steps, whose choice can change a carbon-bearing precursor's growth hundreds of times, and decide whether there is any. A full layer can jam, since a step's products need their whole size in it, which can give a false lack of growth. Growth can be very sensitive to those sizes: making one residue 7% smaller cut one cycle's a hundredfold, and giving fragments that differ only in H their own sizes, in place of one, moved some onsets by over 200 K, in several functionals alike. Growth counts as the film's where it's near its composition, the precursor doesn't go on depositing with its residues, and no one foreign solid stays favoured, with over one atom a nm² of its foreign elements on the face, through all the doses (in unlimited growth, the precursor's) of the last cycle, or of most of the last ones where they swing. One usually is after some dose, so a real film may be impure. Growth doesn't count as self-limited where a longer dose of the precursor, or of a co-reactant with Al or Zn, was found to raise the deposit steeply, to several layers. All four functionals put every checked deposition from a halide, a carbonyl or RuO4 too far uphill, by about half of its enthalpy's mean size, so a lack of growth, or etching, may be false even where they agree. This model missed our pass mark against published processes (70% of each outcome right, and temperatures within 50 K, better than guessing their median and 75% in order). So did an earlier version, whose cases guided its changes. It ran at its own doses, on flat faces, and is fitted to no case, but wasn't built blind to any. Growth counted, self-limited or not, at any temperature that the paper tried, unless one foreign solid stayed favoured. The figures are rev-vdW-DF2's. Its new cases are too few for a pass. Of 6 processes that grew the metal, it grew it in 3, but all of those are just old cases with one more dose. In 6 that grew an oxide or a nitride, it grew no metal, but nothing else either. For 7 precursors, its temperatures of decomposition were a mean 219 K from the published ones (42% of the absolute temperature; +162 K with its sign), or 120 K (23%; +40 K) if their carbon can become graphite, against 85 K for guessing their median. Many of the published ones are only upper bounds, and one is disputed. On the old cases, which are no test of the changes, it grew the metal in 19 of the 24 that did (RPBE in 4, and rev-vdW-DF2 in 2 if every adsorbate crowds every other), and wrongly in 3 of the 11 that didn't. It was off by 78 K (16%; +58 K) in 18 lowest reported temperatures of growth, against 47 K for guessing, and by 267 K (50%; +255 K) in 8 of decomposition, or 126 K (24%; +37 K) with graphite, against 86 K. Temperatures outside 50 to 650 °C count as those ends, and without graphite 9 of the 15 precursors didn't decompose below 650 °C. Most of the processes that grew the metal burn the ligands of Ru, Rh or Ir, and none confirms the model's growth from a chloride, or of a silicide or an aluminide. The model also missed our pass mark on published processes for Co, Cu, Ni, Pt, W and four nitrides, with no silicide or aluminide among them. They were listed beforehand, but the model was then changed after runs on closely related cycles, and a few weren't calculated. In rev-vdW-DF2 it grew the metal in 13 of 15 that did (7 if every adsorbate crowds every other, and 4 in RPBE), though two of those were only a Cu precursor's own decomposition. The count stayed at 13 until more of nitrogen's steps were added, which made it 14, but that came after these results had been seen, so the gain is no test. It grew the metal in just 2 of 12 more that had been set aside as poorer tests. It grew a conducting nitride in 2 of 10 that did, and only from 450 °C. Of 28 that gave an oxide, another nitride or nothing, it wrongly grew the conductor in 11 (4 with that crowding), and nothing in 14. With O₂ or O₃ as the only co-reactant, all 12 processes of Co, Cu, Ni and W really gave oxides, but it gave the metal in 7. It was off by a mean 122 K (23% of the absolute temperature; +89 K with its sign) in 11 lowest reported temperatures of growth, most of all on the nitrides, against 79 K for guessing their median. In 11 temperatures of decomposition, many only bounds and none on Cu or Ni, it was off by 264 K (51%; +264 K), or 135 K (26%; +84 K) with graphite, against 66 K. Those figures count as 650 °C the 2 that didn't grow below that, and the 7 that didn't decompose (1 with graphite)."], "members": [{"member": "Al(C2H5)3", "note": "The precursor's carbon has no sink in the model's main runs, so any that stays shuts the face, and limits the growth by assumption. A lack of deposition by the precursor alone, or a window's upper end, is therefore no sign that it's stable. In the other limit, if its carbon can also become graphite with no barrier, which may be too easy, the precursor alone first goes on depositing at 325 °C in rev-vdW-DF2. Only bare C atoms and chains become graphite, so any other fragments can jam the face, and delay that by over 100 K. Near or below the simulated amounts of C*, DFT's layers rebuild the face or react, so their saturation is unsure, and a real face may go on reacting.", "rev-vdW-DF2": 0.0, "r²SCAN+rVV10": 0.0, "optB88-vdW": 0.0, "RPBE": 0.0}, {"member": "Al(CH3)2Cl and then H2", "note": "The precursor's carbon has no sink in the model's main runs, so any that stays shuts the face, and limits the growth by assumption. A lack of deposition by the precursor alone, or a window's upper end, is therefore no sign that it's stable. In the other limit, if its carbon can also become graphite with no barrier, which may be too easy, the precursor alone first goes on depositing at 325 °C in rev-vdW-DF2. Only bare C atoms and chains become graphite, so any other fragments can jam the face, and delay that by over 100 K. Up to 400 °C the film is etched as TiCl4 in only some functionals (200 to 250 °C in rev-vdW-DF2; 200 to 250 °C in optB88-vdW), so that may be their error. Near or below the simulated amounts of C*, DFT's layers rebuild the face or react, so their saturation is unsure, and a real face may go on reacting.", "rev-vdW-DF2": 0.0, "r²SCAN+rVV10": 0.0, "optB88-vdW": 0.0, "RPBE": 0.0}, {"member": "Al(CH3)3", "note": "The precursor's carbon has no sink in the model's main runs, so any that stays shuts the face, and limits the growth by assumption. A lack of deposition by the precursor alone, or a window's upper end, is therefore no sign that it's stable. In the other limit, if its carbon can also become graphite with no barrier, which may be too easy, the precursor alone first goes on depositing at 325 °C in rev-vdW-DF2. Only bare C atoms and chains become graphite, so any other fragments can jam the face, and delay that by over 100 K. Near or below the simulated amounts of C*, DFT's layers rebuild the face or react, so their saturation is unsure, and a real face may go on reacting.", "rev-vdW-DF2": 0.0, "r²SCAN+rVV10": 0.0, "optB88-vdW": 0.0, "RPBE": 0.0}, {"member": "Al(CH3)3 and then H2", "note": "The precursor's carbon has no sink in the model's main runs, so any that stays shuts the face, and limits the growth by assumption. A lack of deposition by the precursor alone, or a window's upper end, is therefore no sign that it's stable. In the other limit, if its carbon can also become graphite with no barrier, which may be too easy, the precursor alone first goes on depositing at 325 °C in rev-vdW-DF2. Only bare C atoms and chains become graphite, so any other fragments can jam the face, and delay that by over 100 K. Near or below the simulated amounts of C*, DFT's layers rebuild the face or react, so their saturation is unsure, and a real face may go on reacting.", "rev-vdW-DF2": 0.0, "r²SCAN+rVV10": 0.0, "optB88-vdW": 0.0, "RPBE": 0.0}, {"member": "Al(CH3CH(CH2)CH3)3", "note": "The precursor's carbon has no sink in the model's main runs, so any that stays shuts the face, and limits the growth by assumption. A lack of deposition by the precursor alone, or a window's upper end, is therefore no sign that it's stable. In the other limit, if its carbon can also become graphite with no barrier, which may be too easy, the precursor alone first goes on depositing at 325 °C in rev-vdW-DF2. Only bare C atoms and chains become graphite, so any other fragments can jam the face, and delay that by over 100 K. Near or below the simulated amounts of C*, DFT's layers rebuild the face or react, so their saturation is unsure, and a real face may go on reacting.", "rev-vdW-DF2": 0.0, "r²SCAN+rVV10": 0.0, "optB88-vdW": 0.0, "RPBE": 0.0}, {"member": "Al(N(CH3)2)3 and then H2", "note": "The precursor's carbon has no sink in the model's main runs, so any that stays shuts the face, and limits the growth by assumption. A lack of deposition by the precursor alone, or a window's upper end, is therefore no sign that it's stable. In the other limit, if its carbon can also become graphite with no barrier, which may be too easy, the precursor alone first goes on depositing at 325 °C in rev-vdW-DF2. Only bare C atoms and chains become graphite, so any other fragments can jam the face, and delay that by over 100 K. Near or below the simulated amounts of C* and N*, DFT's layers rebuild the face or react, so their saturation is unsure, and a real face may go on reacting.", "rev-vdW-DF2": 0.0, "r²SCAN+rVV10": 0.0, "optB88-vdW": 0.0, "RPBE": 0.0}, {"member": "AlCl3 and then H2", "note": "The precursor's carbon has no sink in the model's main runs, so any that stays shuts the face, and limits the growth by assumption. A lack of deposition by the precursor alone, or a window's upper end, is therefore no sign that it's stable. In the other limit, if its carbon can also become graphite with no barrier, which may be too easy, the precursor alone first goes on depositing at 325 °C in rev-vdW-DF2. Only bare C atoms and chains become graphite, so any other fragments can jam the face, and delay that by over 100 K. In rev-vdW-DF2 at 325 to 400 °C a dose converts or removes nearly all of the main solid in the one layer within reach, so with a deeper reach it might go on. Near or below the simulated amounts of C* and Cl*, DFT's layers rebuild the face or react, so their saturation is unsure, and a real face may go on reacting.", "rev-vdW-DF2": 0.0, "r²SCAN+rVV10": 0.0, "optB88-vdW": 0.0, "RPBE": 0.0}, {"member": "AlH(CH3)2", "note": "The precursor's carbon has no sink in the model's main runs, so any that stays shuts the face, and limits the growth by assumption. A lack of deposition by the precursor alone, or a window's upper end, is therefore no sign that it's stable. In the other limit, if its carbon can also become graphite with no barrier, which may be too easy, the precursor alone first goes on depositing at 325 °C in rev-vdW-DF2. Only bare C atoms and chains become graphite, so any other fragments can jam the face, and delay that by over 100 K. Near or below the simulated amounts of C*, DFT's layers rebuild the face or react, so their saturation is unsure, and a real face may go on reacting.", "rev-vdW-DF2": 0.0, "r²SCAN+rVV10": 0.0, "optB88-vdW": 0.0, "RPBE": 0.0}, {"member": "AlH3(N(CH3)3)", "note": "The precursor's carbon has no sink in the model's main runs, so any that stays shuts the face, and limits the growth by assumption. A lack of deposition by the precursor alone, or a window's upper end, is therefore no sign that it's stable. In the other limit, if its carbon can also become graphite with no barrier, which may be too easy, the precursor alone first goes on depositing at 325 °C in rev-vdW-DF2. Only bare C atoms and chains become graphite, so any other fragments can jam the face, and delay that by over 100 K. No calculated solid limits how fast AlH3 can leave, so that volatility is assumed. Near or below the simulated amounts of C*, DFT's layers rebuild the face or react, so their saturation is unsure, and a real face may go on reacting.", "rev-vdW-DF2": 0.0, "r²SCAN+rVV10": 0.0, "optB88-vdW": 0.0, "RPBE": 0.0}, {"member": "AlI3 and then H2", "note": "The precursor's carbon has no sink in the model's main runs, so any that stays shuts the face, and limits the growth by assumption. A lack of deposition by the precursor alone, or a window's upper end, is therefore no sign that it's stable. In the other limit, if its carbon can also become graphite with no barrier, which may be too easy, the precursor alone first goes on depositing at 325 °C in rev-vdW-DF2. Only bare C atoms and chains become graphite, so any other fragments can jam the face, and delay that by over 100 K. In rev-vdW-DF2 at 350 to 400 °C a dose converts or removes nearly all of the main solid in the one layer within reach, so with a deeper reach it might go on. Near or below the simulated amounts of C* and I*, DFT's layers rebuild the face or react, so their saturation is unsure, and a real face may go on reacting.", "rev-vdW-DF2": 0.0, "r²SCAN+rVV10": 0.0, "optB88-vdW": 0.0, "RPBE": 0.0}], "agreement": {"margin": 25.0, "all methods but RPBE": {"on_each_member's_sign": {"agree": 0, "disagree": 0, "too_close_to_tell": 10}, "on_each_pair's_order": {"agree": 0, "disagree": 0, "too_close_to_tell": 45}}, "all methods": {"on_each_member's_sign": {"agree": 0, "disagree": 0, "too_close_to_tell": 10}, "on_each_pair's_order": {"agree": 0, "disagree": 0, "too_close_to_tell": 45}}, "r²SCAN+rVV10 against rev-vdW-DF2": {"on_each_member's_sign": {"agree": 0, "disagree": 0, "too_close_to_tell": 10}, "on_each_pair's_order": {"agree": 0, "disagree": 0, "too_close_to_tell": 45}, "mean_difference": 0.0, "mean_absolute_difference_as_percent_of_the_mean_size": null, "mean_absolute_difference_in_changes_between_members_as_percent_of_their_mean_size": null}, "optB88-vdW against rev-vdW-DF2": {"on_each_member's_sign": {"agree": 0, "disagree": 0, "too_close_to_tell": 10}, "on_each_pair's_order": {"agree": 0, "disagree": 0, "too_close_to_tell": 45}, "mean_difference": 0.0, "mean_absolute_difference_as_percent_of_the_mean_size": null, "mean_absolute_difference_in_changes_between_members_as_percent_of_their_mean_size": null}, "RPBE against rev-vdW-DF2": {"on_each_member's_sign": {"agree": 0, "disagree": 0, "too_close_to_tell": 10}, "on_each_pair's_order": {"agree": 0, "disagree": 0, "too_close_to_tell": 45}, "mean_difference": 0.0, "mean_absolute_difference_as_percent_of_the_mean_size": null, "mean_absolute_difference_in_changes_between_members_as_percent_of_their_mean_size": null}}}]}